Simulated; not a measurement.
{"material": "R32 Ni₃S₂(01-12) on I4/mmm Bi₂O₂Se(103)", "family": "metals on semiconductors and insulators", "design": {"substrate": "Bi2O2Se", "film": "Ni3S2", "fit": 1}, "method": "One abrupt interface between two stoichiometric slabs in vacuum, at 0 K, with the film strained to the substrate. Indices are on the axes of each space group's standard setting. Each crystal was relaxed beforehand in r²SCAN+rVV10 in VASP. The learned potential PET-MAD ranked its faces and endings, and with D3 chose the arrangement, and but for magnetic metals and some other magnets set the film's thinning and inner displacements and each slab's far face, which DFT holds as they are. r²SCAN+rVV10 in our DFT code (PAW, 480 eV, dipole correction) relaxed up to 6 Å on each side of the interface, and the same atoms of each slab alone, for up to three pairs of endings. The values are those of the pair with the highest work of separation less the cost of its two cuts, which is the potential's less what the bare slabs gain in DFT. Band edges are those of the unstrained bulk crystals in HSE06, plus any spin–orbit shift, lined up by the atoms' potentials in each slab's middle, and followed to the interface along any field there. The spin–orbit shifts of Bi₂O₂Se are HSE06's own, on that build. They're how far the whole zone's edges move, against the mean potential, when the coupling is turned on.", "check_against_measurements": {"summary": "The barriers were compared with published measurements on 249 pairs, whatever face was measured and with a pair's two barriers related by its measured gap, and were 0.45 eV off for electrons and 0.53 for holes (root mean square), with the largest misses on wide gaps. Their differences between two substrates under one metal beat predicting none, though for electrons only narrowly without the gaps of over 5 eV, but those between two metals on one substrate didn't: they were 0.44 eV off against 0.38, though 70% of those measured at 0.2 eV or more had the right sign. The works were compared with those of 62 pairs, mostly from liquid drops on ceramics or glass and then raised by 28% (the median by which the solid metals' calculated surface energies exceed their liquids' measured surface tensions), and were 0.76 J/m² too high on average, most of all on nitrides, SiC and diamond, and their differences were worse than predicting none (1.04 against 0.54 J/m²). The dipole is unchecked. Where two metals' barriers were calculated to differ by 0.65 eV or more, the measured difference was typically a third of that, so a ranking of metals is the calculation's, and may not hold in real contacts. The 25 electron barriers that were calculated at 0.6 eV or less, with 1.5 eV or more for holes, were 0.5 eV too low on average. About a fifth of the library was added after this comparison: most of its magnets, ordered alloys and semimetals, every crystal of over 24 atoms, and those with Pr, Nd or a noble gas. Eleven electron barriers with those metals, seven of them Cr's, were then 0.77 eV off, or 0.43 without Cr on BN, which was 2.2 eV too low. Three more were stopped unfinished.", "properties": {"electron barrier": {"bar": "missed, with an error in a change of substrate of 0.63 eV, against a bar of 0.40 and 1.31 for predicting no change", "least_change_taken_as_resolved": "0.65 eV"}, "hole barrier": {"bar": "missed, with an error in a change of substrate of 0.80 eV, against a bar of 0.40 and 1.71 for predicting no change", "least_change_taken_as_resolved": "0.8 eV"}}, "failed": {"a barrier's change between two metals on one substrate": "an error of 0.44 eV, against a bar of 0.40 and 0.38 for predicting no change", "work of separation": "an error in a change of 1.04 J/m², against a bar of 0.45 and 0.54 for predicting no change"}}, "known_limit": "Against measurements of liquid metals on crystals with a gap, this method's works of separation did worse than predicting no change. They are those of ideal, clean faces, and can be many times the measured ones, above all on diamond, SiC and nitrides. Our DFT code often warns that a k-mesh, which is shifted off Γ, lacks the crystal's symmetry. For 107 bulk crystals with that warning, the HSE06 gaps were within 0.1 eV of VASP's. Its effect on the slabs is untested.", "warnings": ["Nothing tests how far the two crystals would react in time, or whether this interface could be grown. Other faces, endings or oxygen contents can give very different values."], "caution": "Some of these results are doubtful; see the notes after them.", "substrate": {"formula": "Bi2O2Se", "space_group": "I4/mmm", "lattice_lengths_A": [3.884, 3.884, 12.224], "face": "(103)", "cells_in_the_ending": 1, "outer_planes_before_relaxing": "O, BiSe at 0.6 Å, Bi at 0.9 Å, O at 1.4 Å", "on_the_relaxed_bare_face": "each element's outermost atom lies at a depth of 0.0 Å for O, 0.6 Å for Bi and 0.8 Å for Se", "hse06_gap_eV": 0.86, "r2scan_rvv10_gap_without_spin_orbit_coupling_eV": 0.85, "spin_orbit_coupling_included": true, "bare_ionisation_energy_eV": 5.48, "bare_electron_affinity_eV": 4.62}, "film": {"formula": "Ni3S2", "space_group": "R32", "lattice_lengths_A": [5.659, 5.659, 7.032], "face": "(01-12)", "cells_in_the_ending": 1, "outer_planes_before_relaxing": "Ni, Ni at 0.7 Å, S₂ at 1.4 Å, Ni at 2.1 Å", "on_the_relaxed_bare_face": "each element's outermost atom lies at a depth of 0.0 Å for S and 0.6 Å for Ni", "note": "The lattice lengths are the unstrained crystal's, and the bare levels the strained film's.", "bare_work_function_eV": 4.76}, "fit": "3 cells of Ni₃S₂(01-12) on 2 of Bi₂O₂Se(103), with [01-1-1] along [010], in 65.6 Å² and 155 atoms; the film is strained by −0.5% and −3.4% in the plane and +2.2% along its normal", "values": {"electron_barrier_eV": null, "hole_barrier_eV": null, "work_of_separation_J_per_m2": 1.27, "shortest_distance_across_A": 1.84, "interface_dipole_eV": null}, "standard_errors": {"electron_barrier_eV": null, "hole_barrier_eV": null, "interface_dipole_eV": null}, "definitions": {"electron_barrier_eV": "The substrate's conduction edge less the Fermi level.", "hole_barrier_eV": "The Fermi level less the substrate's valence edge.", "work_of_separation_J_per_m2": "The energy to part the interface into two relaxed slabs, with the film still strained.", "shortest_distance_across_A": "The shortest distance between an atom of the substrate and one of the film.", "interface_dipole_eV": "How far joining raises the film's levels against the substrate's, from where a common vacuum level puts them.", "standard_errors": "Rough allowances for tied endings, a field in a slab, charge in r²SCAN's bands or a semimetal's gap on the k-mesh. They aren't statistical, and leave out the method's own error."}, "search": ["the learned potential PET-MAD, with D3's dispersion, relaxed 48 placings of 3 pairs of endings, and has a work of separation of 1.56 J/m² for this one", "Bi₂O₂Se ends, before relaxing and in one cell of its face, in O, BiSe at 0.6 Å, Bi at 0.9 Å, O at 1.4 Å", "Ni₃S₂ ends, before relaxing and in one cell of its face, in Ni, Ni at 0.7 Å, S₂ at 1.4 Å, Ni at 2.1 Å", "Ni₃S₂ is chiral, and the search may have laid it in either hand"], "other_endings": null, "bonding": "shortest distance across 1.84 Å (Ni–O, the film's atom first); contacts within 1.17 times their covalent radii and 0.7 Å of both atoms' shortest: Ni–O 3.0 per nm² at 1.84–2.02 Å, Ni–Se 6.1 per nm² at 2.39–2.54 Å, Ni–Bi 7.6 per nm² at 2.67–2.81 Å", "structure": {"cell_A": [[3.884, 0.0, 0.0], [0.0, 16.889, 0.0], [0.0, 0.0, 50.4]], "symbols": "O Bi Se Bi O O Bi Se Bi O O Bi Se Bi O O Bi Se Bi O O Bi Se Bi O O Bi Se Bi O O Bi Se Bi O O Bi Se Bi O O Bi Se Bi O O Bi Se Bi O O Bi Se Bi O O Bi Se Bi O O Bi Se Bi O O Bi Se Bi O O Bi Se Bi O O Bi Se Bi O Ni S S Ni Ni Ni S S Ni Ni Ni S S Ni Ni Ni S S Ni Ni Ni S S Ni Ni Ni S S Ni Ni Ni S S Ni Ni Ni S S Ni Ni Ni S S Ni Ni Ni S S Ni Ni Ni S S Ni Ni Ni S S Ni Ni Ni S S Ni Ni Ni S S Ni Ni Ni S S Ni Ni", "substrate_atoms": 80, "positions_from_the_learned_potential_A": [[1.91, 6.69, 7.32], [1.92, 4.45, 7.85], [3.87, 1.99, 8.12], [3.8, 7.52, 8.16], [3.86, 5.38, 8.66], [1.93, 4.14, 10.05], [1.94, 1.85, 10.45], [1.97, 7.63, 10.68], [3.87, 4.98, 11.0], [3.88, 2.8, 11.47], [1.94, 1.41, 12.83], [3.88, 7.6, 13.37], [1.94, 4.96, 13.53], [3.88, 2.32, 13.7], [3.88, 0.07, 14.24], [3.88, 7.17, 15.64], [3.88, 4.92, 16.18], [1.94, 2.28, 16.35], [1.94, 8.08, 16.51], [1.94, 5.83, 17.05], [3.88, 4.49, 18.45], [3.88, 2.24, 18.99], [3.88, 8.04, 19.16], [1.94, 5.4, 19.32], [1.94, 3.15, 19.86], [3.88, 1.81, 21.27], [1.94, 8.0, 21.8], [3.88, 5.36, 21.97], [1.94, 2.72, 22.14], [1.94, 0.47, 22.67], [1.97, 7.57, 24.1], [2.03, 5.25, 24.59], [0.04, 2.63, 24.74], [1.88, 0.13, 24.91], [0.07, 6.21, 25.45], [2.07, 4.81, 26.79], [2.2, 2.6, 27.45], [0.17, 0.02, 27.91], [0.15, 5.72, 27.75], [0.21, 3.51, 28.31], [3.86, 15.13, 7.32], [3.86, 12.89, 7.85], [1.93, 10.44, 8.12], [1.86, 15.97, 8.16], [1.92, 13.82, 8.66], [3.88, 12.58, 10.05], [3.88, 10.29, 10.45], [0.03, 16.08, 10.68], [1.93, 13.43, 11.0], [1.93, 11.24, 11.47], [3.88, 9.85, 12.83], [1.94, 16.04, 13.37], [3.88, 13.4, 13.53], [1.94, 10.76, 13.7], [1.94, 8.51, 14.24], [1.94, 15.61, 15.64], [1.94, 13.36, 16.18], [3.88, 10.72, 16.35], [3.88, 16.53, 16.51], [3.88, 14.27, 17.05], [1.94, 12.93, 18.45], [1.94, 10.68, 18.99], [1.94, 16.49, 19.16], [3.88, 13.85, 19.32], [3.88, 11.59, 19.86], [1.94, 10.25, 21.27], [3.88, 16.44, 21.8], [1.94, 13.81, 21.97], [3.88, 11.17, 22.14], [3.88, 8.91, 22.67], [3.85, 16.08, 24.09], [3.79, 13.85, 24.57], [1.92, 11.08, 24.82], [0.05, 8.4, 24.93], [1.86, 14.74, 25.42], [3.76, 13.39, 26.85], [3.66, 11.11, 27.24], [1.82, 8.31, 27.87], [1.73, 14.31, 27.73], [1.74, 12.0, 27.98], [3.73, 5.77, 43.08], [1.77, 4.99, 42.77], [3.49, 2.17, 42.53], [1.56, 2.98, 41.96], [2.43, 6.41, 41.13], [3.48, 2.92, 40.43], [1.52, 7.82, 39.69], [3.41, 5.01, 39.67], [1.46, 5.73, 38.97], [2.46, 3.57, 38.24], [3.43, 5.73, 37.48], [1.47, 5.0, 36.78], [3.38, 7.81, 36.76], [1.43, 2.91, 36.06], [2.41, 6.39, 35.31], [3.38, 2.93, 34.53], [1.44, 7.79, 33.87], [3.34, 4.99, 33.76], [1.4, 5.73, 33.08], [2.34, 3.56, 32.28], [3.38, 5.77, 31.56], [1.44, 5.02, 30.81], [3.36, 7.9, 30.92], [1.17, 2.95, 30.01], [2.22, 6.6, 29.53], [3.73, 0.14, 43.08], [1.77, 16.25, 42.77], [3.49, 13.43, 42.53], [1.56, 14.24, 41.96], [2.43, 0.78, 41.13], [3.48, 14.18, 40.43], [1.52, 2.19, 39.69], [3.41, 16.27, 39.67], [1.46, 0.1, 38.97], [2.46, 14.83, 38.24], [3.43, 0.1, 37.48], [1.47, 16.26, 36.78], [3.38, 2.18, 36.76], [1.43, 14.17, 36.06], [2.41, 0.76, 35.31], [3.4, 14.18, 34.6], [1.43, 2.2, 33.84], [3.33, 16.27, 33.87], [1.36, 0.11, 33.14], [2.41, 14.85, 32.47], [3.28, 0.12, 31.64], [1.35, 16.23, 31.0], [3.07, 2.1, 30.75], [1.35, 14.16, 30.41], [2.12, 0.62, 29.36], [3.73, 11.4, 43.08], [1.77, 10.62, 42.77], [3.49, 7.8, 42.53], [1.56, 8.61, 41.96], [2.43, 12.04, 41.13], [3.48, 8.55, 40.43], [1.52, 13.45, 39.69], [3.41, 10.64, 39.67], [1.46, 11.36, 38.97], [2.46, 9.2, 38.24], [3.43, 11.36, 37.48], [1.47, 10.63, 36.78], [3.38, 13.44, 36.76], [1.43, 8.54, 36.06], [2.41, 12.02, 35.31], [3.4, 8.52, 34.58], [1.44, 13.45, 33.89], [3.36, 10.61, 33.91], [1.4, 11.34, 33.21], [2.39, 9.19, 32.43], [3.36, 11.39, 31.77], [1.4, 10.65, 31.08], [3.32, 13.45, 30.92], [1.37, 8.73, 30.22], [2.32, 11.97, 29.71]], "relaxed_positions_A": [[1.91, 6.69, 7.32], [1.92, 4.45, 7.85], [3.87, 1.99, 8.12], [3.8, 7.52, 8.16], [3.86, 5.38, 8.66], [1.93, 4.14, 10.05], [1.94, 1.85, 10.45], [1.97, 7.63, 10.68], [3.87, 4.98, 11.0], [3.88, 2.8, 11.47], [1.94, 1.41, 12.83], [3.88, 7.6, 13.37], [1.94, 4.96, 13.53], [3.88, 2.32, 13.7], [3.88, 0.07, 14.24], [3.88, 7.17, 15.64], [3.88, 4.92, 16.18], [1.94, 2.28, 16.35], [1.94, 8.08, 16.51], [1.94, 5.83, 17.05], [3.88, 4.49, 18.45], [3.88, 2.24, 18.99], [3.88, 8.04, 19.16], [1.94, 5.4, 19.32], [1.94, 3.15, 19.86], [3.88, 1.81, 21.27], [1.94, 8.0, 21.8], [3.88, 5.36, 21.97], [1.94, 2.72, 22.14], [1.94, 0.47, 22.67], [1.97, 7.57, 24.08], [2.04, 5.23, 24.66], [0.04, 2.63, 24.67], [1.88, 0.14, 24.91], [0.07, 6.21, 25.45], [2.09, 4.79, 26.82], [2.21, 2.58, 27.54], [0.19, 0.01, 27.95], [0.18, 5.72, 27.83], [0.24, 3.48, 28.36], [3.86, 15.13, 7.32], [3.86, 12.89, 7.85], [1.93, 10.44, 8.12], [1.86, 15.97, 8.16], [1.92, 13.82, 8.66], [3.88, 12.58, 10.05], [3.88, 10.29, 10.45], [0.03, 16.08, 10.68], [1.93, 13.43, 11.0], [1.93, 11.24, 11.47], [3.88, 9.85, 12.83], [1.94, 16.04, 13.37], [3.88, 13.4, 13.53], [1.94, 10.76, 13.7], [1.94, 8.51, 14.24], [1.94, 15.61, 15.64], [1.94, 13.36, 16.18], [3.88, 10.72, 16.35], [3.88, 16.53, 16.51], [3.88, 14.27, 17.05], [1.94, 12.93, 18.45], [1.94, 10.68, 18.99], [1.94, 16.49, 19.16], [3.88, 13.85, 19.32], [3.88, 11.59, 19.86], [1.94, 10.25, 21.27], [3.88, 16.44, 21.8], [1.94, 13.81, 21.97], [3.88, 11.17, 22.14], [3.88, 8.91, 22.67], [3.86, 16.09, 24.09], [3.8, 13.87, 24.62], [1.9, 11.08, 24.81], [0.05, 8.38, 24.92], [1.88, 14.76, 25.41], [3.78, 13.37, 26.88], [3.69, 11.14, 27.25], [1.82, 8.27, 27.91], [1.74, 14.33, 27.82], [1.77, 11.97, 28.0], [3.71, 5.81, 43.11], [1.74, 5.03, 42.8], [3.47, 2.21, 42.56], [1.53, 3.02, 41.99], [2.41, 6.45, 41.16], [3.46, 2.96, 40.46], [1.5, 7.86, 39.72], [3.39, 5.05, 39.7], [1.44, 5.77, 39.0], [2.43, 3.61, 38.27], [3.41, 5.76, 37.51], [1.45, 5.04, 36.81], [3.36, 7.85, 36.79], [1.41, 2.95, 36.09], [2.39, 6.43, 35.34], [3.35, 2.97, 34.57], [1.42, 7.84, 33.89], [3.32, 5.04, 33.82], [1.38, 5.76, 33.11], [2.31, 3.6, 32.34], [3.35, 5.79, 31.61], [1.4, 5.02, 30.86], [3.37, 7.91, 30.93], [1.21, 2.94, 30.04], [2.22, 6.56, 29.58], [3.71, 0.18, 43.11], [1.74, 16.29, 42.8], [3.47, 13.47, 42.56], [1.53, 14.28, 41.99], [2.41, 0.82, 41.16], [3.46, 14.22, 40.46], [1.5, 2.23, 39.72], [3.39, 16.31, 39.7], [1.44, 0.14, 39.0], [2.43, 14.87, 38.27], [3.41, 0.14, 37.51], [1.45, 16.3, 36.81], [3.36, 2.22, 36.79], [1.41, 14.21, 36.09], [2.39, 0.8, 35.34], [3.38, 14.22, 34.64], [1.4, 2.24, 33.88], [3.33, 16.31, 33.91], [1.36, 0.16, 33.18], [2.39, 14.9, 32.52], [3.27, 0.13, 31.7], [1.33, 16.26, 31.03], [3.1, 2.13, 30.83], [1.33, 14.18, 30.46], [2.16, 0.63, 29.43], [3.71, 11.44, 43.11], [1.74, 10.66, 42.8], [3.47, 7.84, 42.56], [1.53, 8.65, 41.99], [2.41, 12.08, 41.16], [3.46, 8.59, 40.46], [1.5, 13.49, 39.72], [3.39, 10.68, 39.7], [1.44, 11.4, 39.0], [2.43, 9.24, 38.27], [3.41, 11.39, 37.51], [1.45, 10.67, 36.81], [3.36, 13.48, 36.79], [1.41, 8.58, 36.09], [2.39, 12.06, 35.34], [3.37, 8.57, 34.61], [1.42, 13.48, 33.91], [3.36, 10.65, 33.93], [1.41, 11.37, 33.23], [2.4, 9.22, 32.44], [3.38, 11.41, 31.79], [1.42, 10.67, 31.07], [3.31, 13.51, 30.99], [1.39, 8.73, 30.22], [2.34, 12.06, 29.75]], "largest_force_eV_per_A": 0.079}, "notes_on_the_results": {"warnings": ["The Fermi level has reached r²SCAN's own conduction band, whose carriers hold it back, so the barriers are less sure. The edges are read just behind the relaxed atoms.", "Alone, the slab of Ni₃S₂ has rearranged, moving an atom of Ni by 2.1 Å. Its bare levels are that slab's, and the work is measured against it.", "The comparison with measurements had no search of the whole zone, and took every spin–orbit shift from r²SCAN, so it doesn't test how the edges of Bi₂O₂Se are found here."], "why_null": "Values of electron_barrier_eV, hole_barrier_eV, interface_dipole_eV and other_endings that aren't known to be sound are left out."}, "run_times": ["structure search with the learned potential PET-MAD and D3 (155 atoms): 410 s on 16 vCPUs (AMD EPYC).", "r²SCAN+rVV10 potentials and edges of a bulk crystal in our DFT code (5 atoms): 5 s on 16 vCPUs (AMD EPYC).", "HSE06 band edges of a bulk crystal in our DFT code (5 atoms): 6 s on 16 vCPUs (AMD EPYC).", "r²SCAN+rVV10 relaxation of a slab in our DFT code, 7 runs (75 to 155 atoms): 91 to 1,559 s each on 16 vCPUs (AMD EPYC, Intel Xeon).", "r²SCAN+rVV10 single point of a slab in our DFT code, 7 runs (75 to 155 atoms): 75 to 406 s each on 16 vCPUs (AMD EPYC).", "HSE06 band edges of Bi₂O₂Se, at listed points and over the zone, in our DFT code (5 atoms): 14 s on 16 vCPUs (AMD EPYC).", "HSE06 band edges of Bi₂O₂Se over the zone, without and with spin–orbit coupling, each started from r²SCAN, in our DFT code (5 atoms): 34 s on 16 vCPUs (Intel Xeon)."]}